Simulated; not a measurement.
{"material": "P6₃/mmc WS₂(0001) on P-3m1 CaMg₂Bi₂(0001)", "family": "junctions of semiconductors and insulators", "design": {"substrate": "CaMg2Bi2", "film": "WS2", "fit": 1}, "method": "One abrupt interface between two stoichiometric slabs in vacuum, at 0 K, with the film strained to the substrate. Indices are on the axes of each space group's standard setting. Each crystal was relaxed beforehand in r²SCAN+rVV10 in VASP. The learned potential PET-MAD ranked its faces and endings, and with D3 chose the arrangement, and but for magnetic metals and some other magnets set the film's thinning and inner displacements and each slab's far face, which DFT holds as they are. r²SCAN+rVV10 in our DFT code (PAW, 480 eV, dipole correction) relaxed up to 6 Å on each side of the interface, and the same atoms of each slab alone, for up to three pairs of endings. The values are those of the pair with the highest work of separation less the cost of its two cuts, which is the potential's less what the bare slabs gain in DFT. Band edges are those of the unstrained bulk crystals in HSE06, plus any spin–orbit shift, lined up by the atoms' potentials in each slab's middle, and followed to the interface along any field there. The spin–orbit shifts of CaMg₂Bi₂ are HSE06's own, on that build. They're how far the whole zone's edges move, against the mean potential, when the coupling is turned on. The spin–orbit shifts of WS₂ are from r²SCAN in VASP.", "check_against_measurements": {"summary": "The valence offsets were compared with published measurements on 103 pairs, whatever face was measured, and the conduction offsets on 40, many of them derived from measured gaps. They were 0.91 and 0.93 eV off (root mean square). Half of the valence offsets were within 0.38 eV, but 19 missed by over 1 eV, and the worst by 3.9 eV. Sorted afterwards, those with a face that is said to be made neutral by a partly filled plane, or with a warning of a field, did no better than predicting no change, and those with a gap of over 6 eV were about 1.2 eV off. The work and the dipole are unchecked. About a fifth of the library was added after this comparison: most of its magnets, ordered alloys and semimetals, every crystal of over 24 atoms, and those with Pr, Nd or a noble gas.", "properties": {"valence offset": {"bar": "missed, with a mean error in a change of 0.92 eV, against a bar of 0.35 and 1.76 for predicting no change", "least_change_taken_as_resolved": "0.95 eV"}, "conduction offset": {"bar": "missed, with a mean error in a change of 0.70 eV, against a bar of 0.35 and 1.42 for predicting no change", "least_change_taken_as_resolved": "0.95 eV"}}}, "warnings": ["Nothing tests how far the two crystals would react in time, or whether this interface could be grown. Other faces, endings or oxygen contents can give very different values."], "caution": "Some of these results are doubtful; see the notes after them.", "substrate": {"formula": "CaMg2Bi2", "space_group": "P-3m1", "lattice_lengths_A": [4.734, 4.734, 7.651], "face": "(0001)", "cells_in_the_ending": 1, "outer_planes_before_relaxing": "Mg, Bi at 1.0 Å, Ca at 2.8 Å", "on_the_relaxed_bare_face": "each element's outermost atom lies at a depth of 0.0 Å for Mg, 0.6 Å for Bi and 2.6 Å for Ca", "hse06_gap_eV": 0.5, "r2scan_rvv10_gap_without_spin_orbit_coupling_eV": 1.05, "spin_orbit_coupling_included": true, "bare_ionisation_energy_eV": 3.22, "bare_electron_affinity_eV": 2.72}, "film": {"formula": "WS2", "space_group": "P6_3/mmc", "lattice_lengths_A": [3.167, 3.167, 12.419], "face": "(0001)", "cells_in_the_ending": 1, "outer_planes_before_relaxing": "S, W at 1.6 Å", "on_the_relaxed_bare_face": "each element's outermost atom lies at a depth of 0.0 Å for S and 1.6 Å for W", "note": "The lattice lengths are the unstrained crystal's, and the bare levels the strained film's.", "hse06_gap_eV": 1.5, "r2scan_rvv10_gap_without_spin_orbit_coupling_eV": 1.11, "spin_orbit_coupling_included": true, "bare_ionisation_energy_eV": 5.43, "bare_electron_affinity_eV": 3.94}, "fit": "9 cells of WS₂(0001) on 4 of CaMg₂Bi₂(0001), with [1-210] along [11-20], in 77.6 Å² and 168 atoms; the film is strained by −0.4% and −0.4% in the plane and +0.7% along its normal", "values": {"valence_offset_eV": null, "conduction_offset_eV": null, "work_of_separation_J_per_m2": 0.39, "shortest_distance_across_A": 2.78, "interface_dipole_eV": null, "alignment": null}, "standard_errors": {"valence_offset_eV": null, "conduction_offset_eV": null, "interface_dipole_eV": null}, "definitions": {"valence_offset_eV": "The film's valence edge less the substrate's.", "conduction_offset_eV": "The film's conduction edge less the substrate's.", "work_of_separation_J_per_m2": "The energy to part the interface into two relaxed slabs, with the film still strained.", "shortest_distance_across_A": "The shortest distance between an atom of the substrate and one of the film.", "interface_dipole_eV": "How far joining raises the film's levels against the substrate's, from where a common vacuum level puts them.", "standard_errors": "Rough allowances for tied endings, a field in a slab, charge in r²SCAN's bands or a semimetal's gap on the k-mesh. They aren't statistical, and leave out the method's own error."}, "search": ["the learned potential PET-MAD, with D3's dispersion, relaxed 32 placings, and has a work of separation of 0.71 J/m² for this one", "CaMg₂Bi₂ ends, before relaxing and in one cell of its face, in Mg, Bi at 1.0 Å, Ca at 2.8 Å", "WS₂ ends, before relaxing and in one cell of its face, in S, W at 1.6 Å"], "other_endings": [], "bonding": "shortest distance across 2.78 Å (S–Mg, the film's atom first); contacts within 1.17 times their covalent radii and 0.7 Å of both atoms' shortest: S–Mg 3.9 per nm² at 2.78–2.79 Å", "structure": {"cell_A": [[9.468, 0.0, 0.0], [-4.734, 8.2, 0.0], [0.0, 0.0, 60.48]], "symbols": "Mg Bi Ca Bi Mg Mg Bi Ca Bi Mg Mg Bi Ca Bi Mg Mg Bi Ca Bi Mg Mg Bi Ca Bi Mg Mg Bi Ca Bi Mg Mg Bi Ca Bi Mg Mg Bi Ca Bi Mg Mg Bi Ca Bi Mg Mg Bi Ca Bi Mg Mg Bi Ca Bi Mg Mg Bi Ca Bi Mg S W S S W S S W S S W S S W S S W S S W S S W S S W S S W S S W S S W S S W S S W S S W S S W S S W S S W S S W S S W S S W S S W S S W S S W S S W S S W S S W S S W S S W S S W S S W S S W S S W S S W S S W S S W S", "substrate_atoms": 60, "positions_from_the_learned_potential_A": [[2.37, 1.37, 7.77], [0.0, 2.74, 8.38], [0.0, 0.0, 10.35], [2.37, 1.37, 12.21], [0.0, 2.73, 13.21], [2.37, 1.37, 15.18], [0.0, 2.73, 16.17], [0.0, 0.0, 18.02], [2.37, 1.37, 19.86], [0.0, 2.73, 20.86], [2.37, 1.37, 22.83], [0.0, 2.74, 23.8], [-4.71, 8.18, 25.69], [2.36, 1.33, 27.46], [-0.06, 2.7, 28.38], [-0.0, 5.47, 7.77], [-2.37, 6.84, 8.38], [-2.36, 4.1, 10.35], [0.0, 5.47, 12.21], [-2.37, 6.83, 13.21], [0.0, 5.47, 15.18], [-2.37, 6.83, 16.17], [-2.37, 4.1, 18.02], [0.0, 5.47, 19.86], [-2.37, 6.83, 20.86], [0.0, 5.47, 22.83], [-2.37, 6.83, 23.78], [-2.37, 4.13, 25.69], [-0.04, 5.48, 27.46], [-2.38, 6.83, 28.61], [7.1, 1.37, 7.77], [4.73, 2.74, 8.38], [4.74, 0.0, 10.35], [7.1, 1.37, 12.21], [4.73, 2.73, 13.21], [7.1, 1.37, 15.18], [4.73, 2.73, 16.17], [4.73, 0.0, 18.02], [7.1, 1.37, 19.86], [4.73, 2.73, 20.86], [7.1, 1.37, 22.83], [4.73, 2.74, 23.8], [-0.03, 8.18, 25.69], [7.09, 1.36, 27.32], [4.78, 2.7, 28.38], [4.73, 5.47, 7.77], [2.37, 6.84, 8.38], [2.37, 4.1, 10.35], [4.73, 5.47, 12.21], [2.37, 6.83, 13.21], [4.73, 5.47, 15.18], [2.37, 6.83, 16.17], [2.37, 4.1, 18.02], [4.73, 5.47, 19.86], [2.37, 6.83, 20.86], [4.73, 5.47, 22.83], [2.37, 6.83, 23.8], [2.37, 4.1, 25.75], [4.76, 5.48, 27.46], [2.36, 6.89, 28.38], [8.67, 0.42, 52.71], [-0.8, 2.24, 51.15], [8.66, 0.42, 49.58], [-0.8, 2.25, 46.53], [8.66, 0.42, 44.97], [-0.8, 2.25, 43.4], [8.66, 0.43, 40.28], [-0.8, 2.25, 38.71], [8.66, 0.43, 37.15], [-0.83, 2.24, 34.07], [8.67, 0.42, 32.49], [-0.77, 2.27, 30.95], [0.78, 3.16, 52.71], [0.77, 4.98, 51.15], [0.77, 3.16, 49.58], [0.77, 4.98, 46.53], [0.77, 3.16, 44.97], [0.77, 4.98, 43.4], [0.77, 3.16, 40.28], [0.77, 4.98, 38.71], [0.77, 3.16, 37.15], [0.76, 4.99, 34.13], [0.78, 3.16, 32.56], [0.79, 4.97, 31.0], [2.35, 5.89, 52.71], [2.35, 7.71, 51.15], [2.35, 5.89, 49.58], [2.35, 7.71, 46.53], [2.35, 5.89, 44.97], [2.35, 7.71, 43.4], [2.35, 5.89, 40.28], [2.35, 7.71, 38.71], [2.35, 5.89, 37.15], [2.35, 7.74, 34.07], [2.35, 5.89, 32.56], [2.35, 7.67, 30.94], [2.35, 0.42, 52.71], [2.35, 2.24, 51.15], [2.35, 0.42, 49.58], [2.35, 2.25, 46.53], [2.35, 0.42, 44.97], [2.35, 2.25, 43.4], [2.35, 0.43, 40.28], [2.35, 2.25, 38.71], [2.35, 0.43, 37.15], [2.35, 2.24, 34.13], [2.35, 0.43, 32.53], [2.35, 2.27, 31.0], [3.93, 3.16, 52.71], [3.93, 4.98, 51.15], [3.93, 3.16, 49.58], [3.93, 4.98, 46.53], [3.93, 3.16, 44.97], [3.93, 4.98, 43.4], [3.93, 3.16, 40.28], [3.93, 4.98, 38.71], [3.93, 3.16, 37.15], [3.93, 4.99, 34.13], [3.92, 3.16, 32.56], [3.91, 4.97, 31.0], [5.51, 5.89, 52.71], [-3.96, 7.71, 51.15], [5.51, 5.89, 49.58], [-3.96, 7.71, 46.53], [5.51, 5.89, 44.97], [-3.96, 7.71, 43.4], [5.51, 5.89, 40.28], [-3.96, 7.71, 38.71], [5.51, 5.89, 37.15], [-3.98, 7.72, 34.09], [5.5, 5.89, 32.53], [-3.94, 7.7, 30.94], [5.51, 0.42, 52.71], [5.51, 2.24, 51.15], [5.51, 0.42, 49.58], [5.51, 2.25, 46.53], [5.51, 0.42, 44.97], [5.51, 2.25, 43.4], [5.51, 0.43, 40.28], [5.51, 2.25, 38.71], [5.51, 0.43, 37.15], [5.52, 2.24, 34.07], [5.5, 0.42, 32.49], [5.47, 2.27, 30.95], [7.09, 3.16, 52.71], [-2.38, 4.98, 51.15], [7.09, 3.16, 49.58], [-2.38, 4.98, 46.53], [7.09, 3.16, 44.97], [-2.38, 4.98, 43.4], [7.09, 3.16, 40.28], [-2.38, 4.98, 38.71], [7.09, 3.16, 37.15], [-2.38, 4.97, 34.09], [7.08, 3.17, 32.49], [-2.38, 5.01, 30.94], [-0.8, 5.89, 52.71], [-0.8, 7.71, 51.15], [-0.8, 5.89, 49.58], [-0.8, 7.71, 46.53], [-0.8, 5.89, 44.97], [-0.8, 7.71, 43.4], [-0.8, 5.89, 40.28], [-0.8, 7.71, 38.71], [-0.8, 5.89, 37.15], [-0.79, 7.72, 34.09], [-0.81, 5.89, 32.53], [-0.83, 7.7, 30.94]], "relaxed_positions_A": [[2.37, 1.37, 7.77], [0.0, 2.74, 8.38], [0.0, 0.0, 10.35], [2.37, 1.37, 12.21], [0.0, 2.73, 13.21], [2.37, 1.37, 15.18], [0.0, 2.73, 16.17], [0.0, 0.0, 18.02], [2.37, 1.37, 19.86], [0.0, 2.73, 20.86], [2.37, 1.37, 22.83], [0.0, 2.73, 23.82], [-4.72, 8.19, 25.64], [2.36, 1.36, 27.56], [-0.05, 2.7, 28.34], [-0.0, 5.47, 7.77], [-2.37, 6.84, 8.38], [-2.36, 4.1, 10.35], [0.0, 5.47, 12.21], [-2.37, 6.83, 13.21], [0.0, 5.47, 15.18], [-2.37, 6.83, 16.17], [-2.37, 4.1, 18.02], [0.0, 5.47, 19.86], [-2.37, 6.83, 20.86], [0.0, 5.47, 22.83], [-2.37, 6.83, 23.8], [-2.37, 4.12, 25.64], [-0.02, 5.47, 27.57], [-2.37, 6.83, 28.42], [7.1, 1.37, 7.77], [4.73, 2.74, 8.38], [4.74, 0.0, 10.35], [7.1, 1.37, 12.21], [4.73, 2.73, 13.21], [7.1, 1.37, 15.18], [4.73, 2.73, 16.17], [4.73, 0.0, 18.02], [7.1, 1.37, 19.86], [4.73, 2.73, 20.86], [7.1, 1.37, 22.83], [4.73, 2.73, 23.82], [-0.02, 8.19, 25.64], [7.1, 1.36, 27.43], [4.78, 2.7, 28.34], [4.73, 5.47, 7.77], [2.37, 6.84, 8.38], [2.37, 4.1, 10.35], [4.73, 5.47, 12.21], [2.37, 6.83, 13.21], [4.73, 5.47, 15.18], [2.37, 6.83, 16.17], [2.37, 4.1, 18.02], [4.73, 5.47, 19.86], [2.37, 6.83, 20.86], [4.73, 5.47, 22.83], [2.37, 6.83, 23.82], [2.36, 4.1, 25.67], [4.74, 5.47, 27.56], [2.36, 6.88, 28.34], [8.66, 0.43, 52.85], [-0.81, 2.25, 51.29], [8.66, 0.42, 49.72], [-0.81, 2.25, 46.67], [8.66, 0.43, 45.1], [-0.81, 2.25, 43.54], [8.66, 0.43, 40.42], [-0.81, 2.25, 38.85], [8.66, 0.43, 37.28], [-0.82, 2.24, 34.14], [8.67, 0.43, 32.56], [-0.78, 2.27, 31.0], [0.77, 3.16, 52.85], [0.77, 4.98, 51.29], [0.77, 3.16, 49.72], [0.77, 4.98, 46.67], [0.77, 3.16, 45.1], [0.77, 4.98, 43.54], [0.77, 3.16, 40.42], [0.77, 4.98, 38.85], [0.77, 3.16, 37.28], [0.76, 4.99, 34.19], [0.78, 3.17, 32.62], [0.78, 4.98, 31.05], [2.35, 5.89, 52.85], [2.35, 7.71, 51.29], [2.35, 5.89, 49.72], [2.35, 7.72, 46.67], [2.35, 5.89, 45.1], [2.35, 7.72, 43.54], [2.35, 5.9, 40.42], [2.35, 7.72, 38.85], [2.35, 5.89, 37.28], [2.35, 7.74, 34.14], [2.35, 5.88, 32.62], [2.35, 7.68, 31.0], [2.35, 0.43, 52.85], [2.35, 2.25, 51.29], [2.35, 0.42, 49.72], [2.35, 2.25, 46.67], [2.35, 0.43, 45.1], [2.35, 2.25, 43.54], [2.35, 0.43, 40.42], [2.35, 2.25, 38.85], [2.35, 0.43, 37.28], [2.35, 2.24, 34.19], [2.35, 0.43, 32.59], [2.35, 2.26, 31.05], [3.93, 3.16, 52.85], [3.93, 4.98, 51.29], [3.93, 3.16, 49.72], [3.93, 4.98, 46.67], [3.93, 3.16, 45.1], [3.93, 4.98, 43.54], [3.93, 3.16, 40.42], [3.93, 4.98, 38.85], [3.93, 3.16, 37.28], [3.94, 4.99, 34.19], [3.92, 3.17, 32.62], [3.92, 4.98, 31.05], [5.51, 5.89, 52.85], [-3.96, 7.71, 51.29], [5.51, 5.89, 49.72], [-3.96, 7.72, 46.67], [5.5, 5.89, 45.1], [-3.96, 7.72, 43.54], [5.51, 5.9, 40.42], [-3.96, 7.72, 38.85], [5.51, 5.89, 37.28], [-3.97, 7.72, 34.15], [5.5, 5.89, 32.59], [-3.95, 7.71, 30.99], [5.51, 0.43, 52.85], [5.51, 2.25, 51.29], [5.51, 0.42, 49.72], [5.51, 2.25, 46.67], [5.5, 0.43, 45.1], [5.5, 2.25, 43.54], [5.51, 0.43, 40.42], [5.51, 2.25, 38.85], [5.51, 0.43, 37.28], [5.52, 2.24, 34.14], [5.5, 0.42, 32.56], [5.48, 2.27, 31.0], [7.08, 3.16, 52.85], [-2.38, 4.98, 51.29], [7.08, 3.16, 49.72], [-2.39, 4.98, 46.67], [7.08, 3.16, 45.1], [-2.39, 4.98, 43.54], [7.08, 3.16, 40.42], [-2.38, 4.98, 38.85], [7.08, 3.16, 37.28], [-2.39, 4.98, 34.15], [7.08, 3.17, 32.56], [-2.38, 5.0, 30.99], [-0.81, 5.89, 52.85], [-0.81, 7.71, 51.29], [-0.81, 5.89, 49.72], [-0.81, 7.72, 46.67], [-0.81, 5.89, 45.1], [-0.81, 7.72, 43.54], [-0.81, 5.9, 40.42], [-0.81, 7.72, 38.85], [-0.81, 5.89, 37.28], [-0.8, 7.72, 34.15], [-0.8, 5.89, 32.59], [-0.82, 7.71, 30.99]], "largest_force_eV_per_A": 0.025}, "notes_on_the_results": {"warnings": ["The comparison with measurements had no search of the whole zone, and took every spin–orbit shift from r²SCAN, so it doesn't test how the edges of CaMg₂Bi₂ are found here."], "why_null": "Values of valence_offset_eV, conduction_offset_eV, interface_dipole_eV and alignment that aren't known to be sound are left out."}, "run_times": ["structure search with the learned potential PET-MAD and D3 (168 atoms): 129 s on 16 vCPUs (Intel Xeon).", "r²SCAN+rVV10 potentials and edges of a bulk crystal in our DFT code, 2 runs (5 to 6 atoms): 5 to 7 s each on 16 vCPUs (AMD EPYC).", "HSE06 band edges of a bulk crystal in our DFT code, 2 runs (5 to 6 atoms): 10 to 15 s each on 16 vCPUs (AMD EPYC).", "r²SCAN+rVV10 relaxation of a slab in our DFT code, 3 runs (60 to 168 atoms): 36 to 648 s each on 16 vCPUs (AMD EPYC, Intel Xeon).", "r²SCAN+rVV10 single point of a slab in our DFT code (168 atoms): 326 s on 60 vCPUs (Intel Xeon).", "r²SCAN+rVV10 single point of a slab in our DFT code, 2 runs (60 to 108 atoms): 47 to 90 s each on 16 vCPUs (AMD EPYC).", "HSE06 band edges of CaMg₂Bi₂, at listed points and over the zone, in our DFT code (5 atoms): 13 s on 16 vCPUs (AMD EPYC).", "HSE06 band edges of CaMg₂Bi₂ over the zone, without and with spin–orbit coupling, each started from r²SCAN, in our DFT code (5 atoms): 109 s on 16 vCPUs (Intel Xeon).", "HSE06 band edges of WS₂, at listed points and over the zone, in our DFT code (6 atoms): 9 s on 16 vCPUs (AMD EPYC)."]}